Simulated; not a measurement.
{"formula": "Ba6Sr23", "space_group": "Fm-3m", "property": "Bader charges", "method": {"name": "r²SCAN, with Bader's analysis of the density", "program": "our DFT code", "known_error": "In our tests on over 100 crystals, our DFT code's and VASP's mean charges of an element differed by 0.01 e in the median, and by about 0.3 e at most, in perchlorates, where our DFT code's match a calculation with all the electrons."}, "notes": ["Sites are numbered by element in the order of the structure's list, and are given only where an element's atoms differ by 0.05 e or more.", "A Bader charge is not an oxidation state: in a salt it's usually smaller, and in an alloy it also counts how the atoms share the space.", "Our own script averages the atoms' charges, and gives any maximum of the density on a bond between two like atoms of a non-metal or metalloid to those atoms."], "caution": "Some of these results are doubtful; see the notes after them.", "structure": {"cell": {"a": 19.333}, "sites": [["Ba", "24e", 0.3003, 0, 0], ["Sr", "4a", 0, 0, 0], ["Sr", "24d", 0, 0.25, 0.25], ["Sr", "32f", 0.1186, 0.1186, 0.1186], ["Sr", "32f", 0.3297, 0.3297, 0.3297]], "relaxed_in": "r²SCAN", "starting_structure": "a guess, made by putting other elements into another crystal's structure, and relaxing or resizing it with learned potentials"}, "values": {"mean_charges_e": null}, "ground_state": {"method": "r²SCAN", "program": "our DFT code", "energy_above_hull_meV_per_atom": 65, "magnetic_order": "ferromagnetic"}, "notes_on_the_results": {"notes": ["A run for this analysis departs from the ground state's: the energy differs by over 25 meV per atom and a moment differs by 2.06 μB. So one of the two isn't converged, or they are in different states. For that reason its figures, which follow, don't count as the crystal's values.", "Bader charges, in e, as each element's mean: Ba +0.88 and Sr −0.23.", "Where an element's atoms differ, their charges by site are: Sr1 −1.75, Sr2 −0.98, Sr3 +0.38 and Sr4 −0.08.", "The atoms' regions have mean volumes, in Å³, of: Ba 54.5 and Sr 64.3.", "The remaining notes are on the crystal's structure and ground state.", "DFT often gives a metal weak moments that the real one lacks, so this one's may not be real."]}, "run_times": {"this_property": ["Our DFT code, r²SCAN single point with Bader charges, 2 runs (29 atoms, 4×4×4 k-mesh, spin-polarised): 5.5 to 8.5 min each on 16 vCPUs (Intel Xeon)."]}}